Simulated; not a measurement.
{"formula": "Ba8Hf3Sb4O24", "space_group": "I4/mmm", "property": "surface energy and band edges", "of": {"face": "(1 0 1)", "terminations": ["Ba2O, with SbO4 at 0.87 Å beneath it as cut", "O, with HfSbO3 at 0.82 Å beneath it as cut"]}, "method": {"name": "r²SCAN on a slab", "program": "dft"}, "notes": ["The cut parts a slightly buckled plane of atoms, and a face that ends in the whole plane can have very different values.", "The cut breaks 26.1 Ba–O (2.76 to 3.11 Å), 2.6 Hf–O (2.09 Å) and 2.6 Sb–O (2.04 to 2.05 Å) bonds per nm², for the two new faces together.", "The slab's two sides differ, so its energy and stress are their means, and any pair of numbers is in the order of the terminations.", "The slab is bare and stoichiometric. A learned potential (PET-OMat) chose its cut.", "The values leave out spin–orbit coupling.", "The remaining notes are on the crystal's structure and ground state.", "The gap in r²SCAN is typically 20 to 30% too narrow, by our tests."], "caution": "Some of these results are doubtful; see the notes after them.", "values": {"mean_surface_energy_J_per_m2": null, "ionisation_energy_eV": null, "electron_affinity_eV": null}, "structure": {"cell": {"a": 8.256, "c": 16.635}, "sites": [["Ba", "16m", 0.2336, 0.2336, 0.3816], ["Hf", "2a", 0, 0, 0], ["Hf", "4d", 0, 0.5, 0.25], ["Sb", "4c", 0, 0.5, 0], ["Sb", "4e", 0, 0, 0.2424], ["O", "4e", 0, 0, 0.1247], ["O", "4e", 0, 0, 0.3575], ["O", "8g", 0, 0.5, 0.1243], ["O", "8i", 0.2518, 0, 0], ["O", "8j", 0.2298, 0.5, 0], ["O", "16n", 0, 0.2468, 0.2436]], "relaxed_in": "r²SCAN", "starting_structure": "a guess, made by putting other elements into another crystal's structure, and relaxing or resizing it with learned potentials", "slab": {"atoms": 117, "thickness_A": 22.2, "surface_cell": {"a": 8.26, "b": 10.16, "gamma": 114.0}}}, "ground_state": {"method": "r²SCAN", "program": "dft", "energy_above_hull_meV_per_atom": 0, "magnetic_order": "none"}, "notes_on_the_results": {"notes": ["Those differ slightly, which adds to the error of any difference between the runs, and can by itself fail a check.", "As cut, the slab has an electric field inside, from a polar cut or from charge that passes between its sides, and it wasn't relaxed. Another termination of this face needn't have one. Such a field tilts a slab's levels, and makes its energy depend on its thickness. So its figures are unreliable, and none is given as a value."], "on_the_method": {"known_error": "None applies, since it gives no value."}}, "run_times": {"this_property": ["The learned potential PET-OMat, first guess at the structure, which DFT may not use (39 atoms): 11 s on 4 vCPUs (AMD EPYC).", "The learned potential PET-OMat, screening and relaxations of candidate slabs, 6 runs: from 93 s (at most 128 atoms, 1 face) to 9.6 min (at most 128 atoms, 7 faces) on 16 vCPUs, summing to 27 min.", "r²SCAN single point, 22 runs: from 27 s (78 atoms, 6 k-points, cell with vacuum) to 21 min (117 atoms, 42 k-points, cell with vacuum) on 16 vCPUs, summing to 88 min.", "r²SCAN single point, 6 runs (39 atoms): from 35 s (3×3×3 k-mesh) to 46 s (20 k-points) on 4 vCPUs, summing to 4.1 min.", "r²SCAN relaxation in a fixed cell, 4 runs (4 k-points, cell with vacuum): from 95 s (78 atoms, 9 steps) to 12 min (117 atoms, 21 steps) on 16 vCPUs, summing to 21 min.", "r²SCAN single point with band energies, 2 runs (cell with vacuum): 6.5 min (117 atoms, 12 k-points, bands at 17 k-points) and 16 min (195 atoms, 4 k-points, bands at 12 k-points) on 16 vCPUs (Intel Xeon).", "r²SCAN single point with band energies (39 atoms, 16 k-points, bands at 1 k-point): 24 s on 4 vCPUs (AMD EPYC).", "HSE06 single point with band energies (39 atoms, 16 k-points, bands at 1 k-point): 34 s on 16 vCPUs (Intel Xeon).", "HSE06 single point, 2 runs (4 k-points, cell with vacuum): 3.1 min (78 atoms) and 4.5 min (117 atoms) on 16 vCPUs.", "r²SCAN single point, 2 runs (117 atoms, cell with vacuum): 5.4 min (9 k-points) and 22 min (49 k-points) on 16 vCPUs (Intel Xeon).", "Together these used 52 vCPU-hours.", "These runs were for 7 cuts of its faces together."]}}